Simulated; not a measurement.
{"material": "P6₃/mcm Zr₅Ge₃(10-10) on P-4m2 InGaSb₂(100) [zincblende (110)]", "family": "metals on semiconductors and insulators", "design": {"substrate": "InGaSb2", "film": "Zr5Ge3", "fit": 1}, "method": "One abrupt interface between two stoichiometric slabs in vacuum, at 0 K, with the film strained to the substrate. Indices are on the axes of each space group's standard setting. Each crystal was relaxed beforehand in r²SCAN+rVV10 in VASP. The learned potential PET-MAD ranked its faces and endings, and with D3 chose the arrangement, and but for magnetic metals and some other magnets set the film's thinning and inner displacements and each slab's far face, which DFT holds as they are. r²SCAN+rVV10 in our DFT code (PAW, 480 eV, dipole correction) relaxed up to 6 Å on each side of the interface, and the same atoms of each slab alone, for up to three pairs of endings. The values are those of the pair with the highest work of separation less the cost of its two cuts, which is the potential's less what the bare slabs gain in DFT. Band edges are those of the unstrained bulk crystals in HSE06, plus any spin–orbit shift from r²SCAN in VASP, lined up by the atoms' potentials in each slab's middle, and followed to the interface along any field there.", "check_against_measurements": {"summary": "The barriers were compared with published measurements on 249 pairs, whatever face was measured and with a pair's two barriers related by its measured gap, and were 0.45 eV off for electrons and 0.53 for holes (root mean square), with the largest misses on wide gaps. Their differences between two substrates under one metal beat predicting none, though for electrons only narrowly without the gaps of over 5 eV, but those between two metals on one substrate didn't: they were 0.44 eV off against 0.38, though 70% of those measured at 0.2 eV or more had the right sign. The works were compared with those of 62 pairs, mostly from liquid drops on ceramics or glass and then raised by 28% (the median by which the solid metals' calculated surface energies exceed their liquids' measured surface tensions), and were 0.76 J/m² too high on average, most of all on nitrides, SiC and diamond, and their differences were worse than predicting none (1.04 against 0.54 J/m²). The dipole is unchecked. Where two metals' barriers were calculated to differ by 0.65 eV or more, the measured difference was typically a third of that, so a ranking of metals is the calculation's, and may not hold in real contacts. The 25 electron barriers that were calculated at 0.6 eV or less, with 1.5 eV or more for holes, were 0.5 eV too low on average. About a fifth of the library was added after this comparison: most of its magnets, ordered alloys and semimetals, every crystal of over 24 atoms, and those with Pr, Nd or a noble gas. Eleven electron barriers with those metals, seven of them Cr's, were then 0.77 eV off, or 0.43 without Cr on BN, which was 2.2 eV too low. Three more were stopped unfinished.", "properties": {"electron barrier": {"bar": "missed, with an error in a change of substrate of 0.63 eV, against a bar of 0.40 and 1.31 for predicting no change", "least_change_taken_as_resolved": "0.65 eV"}, "hole barrier": {"bar": "missed, with an error in a change of substrate of 0.80 eV, against a bar of 0.40 and 1.71 for predicting no change", "least_change_taken_as_resolved": "0.8 eV"}}, "failed": {"a barrier's change between two metals on one substrate": "an error of 0.44 eV, against a bar of 0.40 and 0.38 for predicting no change", "work of separation": "an error in a change of 1.04 J/m², against a bar of 0.45 and 0.54 for predicting no change"}}, "known_limit": "Against measurements of liquid metals on crystals with a gap, this method's works of separation did worse than predicting no change. They are those of ideal, clean faces, and can be many times the measured ones, above all on diamond, SiC and nitrides.", "warnings": ["Under this face, InGaSb₂'s ordered cell has planes with unlike shares of In and Ga, where a random alloy's are alike. So its bare levels and the values belong to this ordering and ending, and needn't be the alloy's.", "InGaSb₂ is a small ordered cell, which stands for a crystal whose mixed atoms are usually disordered. Its gap and band edges may differ from a random one's by a few tenths of an eV.", "Nothing tests how far the two crystals would react in time, or whether this interface could be grown. Other faces, endings or oxygen contents can give very different values."], "caution": "Some of these results are doubtful; see the notes after them.", "substrate": {"formula": "InGaSb2", "space_group": "P-4m2", "lattice_lengths_A": [4.445, 4.445, 6.388], "face": "(100)", "cells_in_the_ending": 1, "outer_planes_before_relaxing": "InSb, GaSb at 2.2 Å", "on_the_relaxed_bare_face": "each element's outermost atom lies at a depth of 0.0 Å for Sb, 0.7 Å for In and 2.4 Å for Ga", "hse06_gap_eV": 0.11, "r2scan_rvv10_gap_without_spin_orbit_coupling_eV": 0.06, "spin_orbit_coupling_included": true, "bare_ionisation_energy_eV": 4.44, "bare_electron_affinity_eV": 4.33}, "film": {"formula": "Zr5Ge3", "space_group": "P6_3/mcm", "lattice_lengths_A": [8.062, 8.062, 5.594], "face": "(10-10)", "cells_in_the_ending": 1, "outer_planes_before_relaxing": "Zr₂, Zr₂ at 0.6 Å, Ge₂ at 0.9 Å, Ge₂ at 2.5 Å", "on_the_relaxed_bare_face": "each element's outermost atom lies at a depth of 0.0 Å for Zr and 0.7 Å for Ge", "note": "The lattice lengths are the unstrained crystal's, and the bare levels the strained film's.", "bare_work_function_eV": 3.92}, "fit": "2 cells of Zr₅Ge₃(10-10) on 3 of InGaSb₂(100), with [1-210] along [011], in 85.2 Å² and 124 atoms; the film is strained by −1.8% and −3.8% in the plane and +2.1% along its normal", "values": {"electron_barrier_eV": 0.02, "hole_barrier_eV": 0.09, "work_of_separation_J_per_m2": 2.22, "shortest_distance_across_A": 2.9, "interface_dipole_eV": -0.43}, "standard_errors": {"work_of_separation_J_per_m2": 0.01, "electron_barrier_eV": 0.2, "hole_barrier_eV": 0.2, "interface_dipole_eV": 0.2, "shortest_distance_across_A": 0.07}, "definitions": {"electron_barrier_eV": "The substrate's conduction edge less the Fermi level.", "hole_barrier_eV": "The Fermi level less the substrate's valence edge.", "work_of_separation_J_per_m2": "The energy to part the interface into two relaxed slabs, with the film still strained.", "shortest_distance_across_A": "The shortest distance between an atom of the substrate and one of the film.", "interface_dipole_eV": "How far joining raises the film's levels against the substrate's, from where a common vacuum level puts them.", "standard_errors": "Rough allowances for tied endings, a field in a slab, charge in r²SCAN's bands or a semimetal's gap on the k-mesh. They aren't statistical, and leave out the method's own error."}, "search": ["the learned potential PET-MAD, with D3's dispersion, relaxed 48 placings of 6 pairs of endings, and has a work of separation of 2.09 J/m² for this one", "InGaSb₂ ends, before relaxing and in one cell of its face, in InSb, GaSb at 2.2 Å", "Zr₅Ge₃ ends, before relaxing and in one cell of its face, in Zr₂, Zr₂ at 0.6 Å, Ge₂ at 0.9 Å, Ge₂ at 2.5 Å", "InGaSb₂'s indices are on its ordered cell's axes, and its (100) is the (110) face of its parent zincblende"], "other_endings": ["in the same DFT with InGaSb₂ ending in GaSb, InSb at 2.2 Å, which ranks 0.02 J/m² behind: electron barrier −0.05 eV, hole barrier 0.16 eV, dipole −0.51 eV and work of separation 2.20 J/m², with a bare ionisation energy of 4.59 eV for InGaSb₂ and Zr–Ga nearest across (its joined cell's furthest atom, of Sb, moved 0.98 Å; less sure, for charge in r²SCAN's own bands and a negative barrier)", "in the same DFT with InGaSb₂ ending in GaSb, InSb at 2.2 Å and Zr₅Ge₃ ending in Ge₂, Zr₂ at 0.4 Å, Zr₂ at 0.9 Å, Zr₂Ge₂ at 2.7 Å, which ranks 0.67 J/m² behind: electron barrier −0.24 eV, hole barrier 0.36 eV, dipole +0.16 eV and work of separation 1.38 J/m², with a bare ionisation energy of 4.59 eV for InGaSb₂, a bare work function of 4.38 eV for Zr₅Ge₃ and Ge–Ga nearest across (its joined cell's furthest atom, of Ga, moved 0.73 Å; less sure, for charge in r²SCAN's own bands and a negative barrier)", "another pair of endings ties with the first, in this ranking or in the potential's alone, so its values could have come first"], "bonding": "shortest distance across 2.90 Å (Ge–In, the film's atom first); contacts within 1.17 times their covalent radii and 0.7 Å of both atoms' shortest: Ge–In 1.2 per nm² at 2.90 Å, Zr–Sb 9.4 per nm² at 2.90–3.18 Å, Zr–In 11.7 per nm² at 2.91–3.50 Å", "structure": {"cell_A": [[4.445, 6.388, 0.0], [-8.889, 6.388, 0.0], [0.0, 0.0, 48.0]], "symbols": "Ga Sb In Sb Ga Sb In Sb Ga Sb In Sb Ga Sb In Sb Ga Sb In Sb Ga Sb In Sb Ga Sb In Sb Ga Sb In Sb Ga Sb In Sb Ga Sb In Sb Ga Sb In Sb Ga Sb In Sb Ga Sb In Sb Ga Sb In Sb Ga Sb In Sb Zr Zr Ge Ge Zr Zr Zr Zr Ge Ge Ge Ge Zr Zr Zr Zr Zr Zr Ge Ge Zr Zr Zr Zr Ge Ge Ge Ge Zr Zr Zr Zr Zr Zr Ge Ge Zr Zr Zr Zr Ge Ge Ge Ge Zr Zr Zr Zr Zr Zr Ge Ge Zr Zr Zr Zr Ge Ge Ge Ge Zr Zr Zr Zr", "substrate_atoms": 60, "positions_from_the_learned_potential_A": [[-2.23, 9.15, 7.37], [-4.45, 7.95, 6.51], [-4.44, 6.47, 8.94], [-2.22, 11.12, 9.1], [-2.22, 9.58, 11.27], [-4.44, 8.1, 11.27], [-4.44, 6.39, 13.49], [-2.22, 11.07, 13.49], [-2.22, 9.58, 15.71], [-4.44, 8.1, 15.71], [-4.44, 6.39, 17.94], [-2.22, 11.07, 17.94], [-2.22, 9.58, 20.16], [-4.44, 8.1, 20.16], [-4.46, 6.35, 22.34], [-2.24, 11.05, 22.38], [-2.27, 9.52, 24.56], [-4.49, 8.05, 24.56], [-4.48, 6.29, 26.75], [-2.56, 10.84, 26.89], [-6.67, 9.15, 7.37], [-0.0, 1.56, 6.51], [0.0, 0.08, 8.94], [2.22, 4.74, 9.1], [2.22, 3.19, 11.27], [0.0, 1.71, 11.27], [0.0, 0.0, 13.49], [2.22, 4.68, 13.49], [2.22, 3.19, 15.71], [0.0, 1.71, 15.71], [0.0, 0.0, 17.94], [2.22, 4.68, 17.94], [2.22, 3.19, 20.16], [0.0, 1.71, 20.16], [-8.88, 6.4, 22.4], [2.21, 4.72, 22.37], [2.23, 3.23, 24.57], [0.02, 1.71, 24.64], [0.09, 0.64, 27.31], [2.44, 4.65, 26.88], [-2.23, 2.76, 7.37], [-0.0, 7.95, 6.51], [0.0, 6.47, 8.94], [-2.22, 4.74, 9.1], [-2.22, 3.19, 11.27], [-0.0, 8.1, 11.27], [-0.0, 6.39, 13.49], [-2.22, 4.68, 13.49], [-2.22, 3.19, 15.71], [-0.0, 8.1, 15.71], [-0.0, 6.39, 17.94], [-2.22, 4.68, 17.94], [-2.22, 3.19, 20.16], [-0.0, 8.1, 20.16], [-0.0, 6.44, 22.42], [-2.2, 4.7, 22.33], [-2.21, 3.17, 24.48], [0.0, 8.11, 24.7], [0.03, 6.61, 27.1], [-2.01, 4.58, 26.69], [0.0, 5.3, 41.42], [-4.49, 3.59, 41.42], [1.6, 7.57, 41.49], [-1.64, 7.7, 41.49], [-1.69, 2.83, 39.73], [-2.79, 6.05, 39.72], [-0.02, 7.63, 39.14], [2.2, 6.04, 39.14], [-4.2, 4.01, 38.74], [-0.28, 4.88, 38.74], [1.95, 8.08, 37.16], [-1.98, 7.2, 37.16], [-2.24, 4.44, 36.74], [-0.02, 2.85, 36.74], [-0.56, 9.26, 36.22], [0.53, 6.01, 36.22], [-2.29, 2.01, 34.39], [-2.19, 6.88, 34.39], [-0.64, 4.34, 34.39], [-3.85, 4.54, 34.39], [0.54, 6.01, 32.61], [-0.59, 9.28, 32.61], [-2.25, 4.43, 32.05], [-0.01, 2.84, 32.07], [-2.01, 7.21, 31.65], [1.99, 8.05, 31.65], [-0.25, 4.84, 30.1], [-4.22, 4.05, 30.04], [-0.02, 7.69, 29.83], [2.16, 6.06, 29.46], [-2.72, 6.05, 29.14], [-1.71, 2.81, 29.12], [-4.44, 8.49, 41.42], [-0.05, 0.39, 41.42], [-2.84, 10.76, 41.49], [2.8, 4.51, 41.49], [-6.14, 6.02, 39.73], [1.65, 2.86, 39.72], [-4.46, 10.83, 39.14], [-2.24, 9.23, 39.14], [0.24, 0.81, 38.74], [-4.72, 8.07, 38.74], [-2.5, 11.27, 37.16], [2.46, 4.0, 37.16], [-6.68, 7.64, 36.74], [-4.46, 6.04, 36.74], [3.88, 6.07, 36.22], [-3.92, 9.2, 36.22], [-6.74, 5.2, 34.39], [2.26, 3.68, 34.39], [-5.08, 7.53, 34.39], [0.59, 1.35, 34.39], [-3.93, 9.21, 32.58], [3.87, 6.04, 32.63], [-6.68, 7.64, 32.05], [-4.47, 6.06, 32.05], [2.47, 4.02, 31.57], [-2.53, 11.25, 31.6], [-4.71, 8.09, 29.98], [0.21, 0.77, 30.15], [-4.48, 10.8, 29.41], [-2.22, 9.24, 29.5], [1.63, 2.87, 29.13], [-6.18, 6.02, 29.17]], "relaxed_positions_A": [[-2.23, 9.15, 7.37], [-4.45, 7.95, 6.51], [-4.44, 6.47, 8.94], [-2.22, 11.12, 9.1], [-2.22, 9.58, 11.27], [-4.44, 8.1, 11.27], [-4.44, 6.39, 13.49], [-2.22, 11.07, 13.49], [-2.22, 9.58, 15.71], [-4.44, 8.1, 15.71], [-4.44, 6.39, 17.94], [-2.22, 11.07, 17.94], [-2.22, 9.58, 20.16], [-4.44, 8.1, 20.16], [-4.47, 6.35, 22.34], [-2.25, 11.04, 22.38], [-2.28, 9.51, 24.57], [-4.5, 8.02, 24.58], [-4.49, 6.25, 26.75], [-2.58, 10.78, 26.95], [-6.67, 9.15, 7.37], [-0.0, 1.56, 6.51], [0.0, 0.08, 8.94], [2.22, 4.74, 9.1], [2.22, 3.19, 11.27], [0.0, 1.71, 11.27], [0.0, 0.0, 13.49], [2.22, 4.68, 13.49], [2.22, 3.19, 15.71], [0.0, 1.71, 15.71], [0.0, 0.0, 17.94], [2.22, 4.68, 17.94], [2.22, 3.19, 20.16], [0.0, 1.71, 20.16], [-8.88, 6.39, 22.38], [2.22, 4.7, 22.38], [2.22, 3.21, 24.6], [0.0, 1.68, 24.63], [0.27, 0.73, 27.29], [2.46, 4.64, 26.92], [-2.23, 2.76, 7.37], [-0.0, 7.95, 6.51], [0.0, 6.47, 8.94], [-2.22, 4.74, 9.1], [-2.22, 3.19, 11.27], [0.0, 8.1, 11.27], [0.0, 6.39, 13.49], [-2.22, 4.68, 13.49], [-2.22, 3.19, 15.71], [0.0, 8.1, 15.71], [0.0, 6.39, 17.94], [-2.22, 4.68, 17.94], [-2.22, 3.19, 20.16], [0.0, 8.1, 20.16], [0.01, 6.43, 22.42], [-2.2, 4.71, 22.33], [-2.21, 3.18, 24.49], [0.0, 8.12, 24.66], [0.04, 6.75, 27.13], [-1.97, 4.61, 26.71], [0.0, 5.31, 41.43], [-4.5, 3.6, 41.44], [1.6, 7.58, 41.5], [-1.65, 7.71, 41.5], [-1.69, 2.84, 39.74], [-2.79, 6.06, 39.74], [-0.02, 7.64, 39.15], [2.2, 6.05, 39.15], [-4.21, 4.02, 38.76], [-0.28, 4.89, 38.75], [1.94, 8.09, 37.17], [-1.99, 7.21, 37.17], [-2.24, 4.45, 36.75], [-0.02, 2.86, 36.76], [-0.57, 9.27, 36.23], [0.52, 6.02, 36.23], [-2.3, 2.02, 34.4], [-2.19, 6.89, 34.41], [-0.64, 4.35, 34.4], [-3.85, 4.55, 34.4], [0.51, 6.03, 32.62], [-0.58, 9.27, 32.63], [-2.25, 4.44, 32.05], [-0.01, 2.84, 32.08], [-2.02, 7.22, 31.68], [2.01, 8.05, 31.66], [-0.23, 4.85, 30.1], [-4.23, 4.05, 30.05], [-0.03, 7.7, 29.88], [2.16, 6.07, 29.44], [-2.72, 6.09, 29.17], [-1.72, 2.82, 29.13], [-4.44, 8.5, 41.43], [-0.05, 0.4, 41.44], [-2.84, 10.77, 41.5], [2.8, 4.52, 41.5], [-6.14, 6.03, 39.74], [1.65, 2.87, 39.74], [-4.47, 10.84, 39.15], [-2.24, 9.24, 39.15], [0.24, 0.82, 38.76], [-4.73, 8.08, 38.75], [-2.5, 11.28, 37.17], [2.46, 4.01, 37.17], [-6.69, 7.65, 36.75], [-4.46, 6.05, 36.76], [3.88, 6.08, 36.23], [-3.92, 9.21, 36.23], [-6.74, 5.21, 34.4], [2.25, 3.69, 34.41], [-5.08, 7.54, 34.4], [0.59, 1.36, 34.4], [-3.92, 9.23, 32.62], [3.87, 6.04, 32.67], [-6.69, 7.65, 32.05], [-4.48, 6.05, 32.06], [2.46, 4.05, 31.6], [-2.54, 11.27, 31.61], [-4.69, 8.1, 30.06], [0.18, 0.76, 30.19], [-4.47, 10.8, 29.42], [-2.22, 9.23, 29.52], [1.66, 2.85, 29.18], [-6.16, 6.05, 29.17]], "largest_force_eV_per_A": 0.072}, "notes_on_the_results": {"warnings": ["r²SCAN inverts InGaSb₂'s bands, at least with spin–orbit coupling, so its shifts are those of its p and s levels at Γ, which were told apart once beforehand. Its edges are less sure for that.", "The Fermi level has reached r²SCAN's own conduction band, whose carriers hold it back, so the barriers are less sure. The edges are read just behind the relaxed atoms."]}, "run_times": ["structure search with the learned potential PET-MAD and D3 (124 atoms): 257 s on 16 vCPUs (AMD EPYC).", "r²SCAN+rVV10 potentials and edges of a bulk crystal in our DFT code (4 atoms): 4 s on 16 vCPUs (AMD EPYC).", "HSE06 band edges of a bulk crystal in our DFT code (4 atoms): 6 s on 16 vCPUs (AMD EPYC).", "r²SCAN+rVV10 relaxation of a slab in our DFT code, 7 runs (60 to 124 atoms): 50 to 441 s each on 16 vCPUs (AMD EPYC, Intel Xeon).", "r²SCAN+rVV10 single point of a slab in our DFT code, 3 runs (124 atoms): 172 to 262 s each on 60 vCPUs (AMD EPYC, Intel Xeon).", "r²SCAN+rVV10 single point of a slab in our DFT code, 4 runs (60 to 64 atoms): 70 to 127 s each on 16 vCPUs (AMD EPYC, Intel Xeon)."]}